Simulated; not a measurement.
{"material": "Pca2₁ ZrO₂(110) on F-43m InP(110)", "family": "junctions of semiconductors and insulators", "design": {"substrate": "InP", "film": "ZrO2 Pca2_1", "fit": 1}, "method": "One abrupt interface between two stoichiometric slabs in vacuum, at 0 K, with the film strained to the substrate. Indices are on the axes of each space group's standard setting. Each crystal was relaxed beforehand in r²SCAN+rVV10 in VASP. The learned potential PET-MAD ranked its faces and endings, and with D3 chose the arrangement, and but for magnetic metals and some other magnets set the film's thinning and inner displacements and each slab's far face, which DFT holds as they are. r²SCAN+rVV10 in our DFT code (PAW, 480 eV, dipole correction) relaxed up to 6 Å on each side of the interface, and the same atoms of each slab alone, for up to three pairs of endings. The values are those of the pair with the highest work of separation less the cost of its two cuts, which is the potential's less what the bare slabs gain in DFT. Band edges are those of the unstrained bulk crystals in HSE06, plus any spin–orbit shift from r²SCAN in VASP, lined up by the atoms' potentials in each slab's middle, and followed to the interface along any field there.", "check_against_measurements": {"summary": "The valence offsets were compared with published measurements on 103 pairs, whatever face was measured, and the conduction offsets on 40, many of them derived from measured gaps. They were 0.91 and 0.93 eV off (root mean square). Half of the valence offsets were within 0.38 eV, but 19 missed by over 1 eV, and the worst by 3.9 eV. Sorted afterwards, those with a face that is said to be made neutral by a partly filled plane, or with a warning of a field, did no better than predicting no change, and those with a gap of over 6 eV were about 1.2 eV off. The work and the dipole are unchecked. About a fifth of the library was added after this comparison: most of its magnets, ordered alloys and semimetals, every crystal of over 24 atoms, and those with Pr, Nd or a noble gas.", "properties": {"valence offset": {"bar": "missed, with a mean error in a change of 0.92 eV, against a bar of 0.35 and 1.76 for predicting no change", "least_change_taken_as_resolved": "0.95 eV"}, "conduction offset": {"bar": "missed, with a mean error in a change of 0.70 eV, against a bar of 0.35 and 1.42 for predicting no change", "least_change_taken_as_resolved": "0.95 eV"}}}, "known_limit": "Our DFT code often warns that a k-mesh, which is shifted off Γ, lacks the crystal's symmetry. For 107 bulk crystals with that warning, the HSE06 gaps were within 0.1 eV of VASP's. Its effect on the slabs is untested.", "warnings": ["Nothing tests how far the two crystals would react in time, or whether this interface could be grown. Other faces, endings or oxygen contents can give very different values."], "caution": "Some of these results are doubtful; see the notes after them.", "substrate": {"formula": "InP", "space_group": "F-43m", "lattice_lengths_A": [5.886, 5.886, 5.886], "face": "(110)", "cells_in_the_ending": 1, "outer_planes_before_relaxing": "InP, InP at 2.1 Å", "on_the_relaxed_bare_face": "each element's outermost atom lies at a depth of 0.0 Å for P and 0.7 Å for In", "hse06_gap_eV": 1.38, "r2scan_rvv10_gap_without_spin_orbit_coupling_eV": 1.06, "spin_orbit_coupling_included": true, "bare_ionisation_energy_eV": 5.61, "bare_electron_affinity_eV": 4.23}, "film": {"formula": "ZrO2", "space_group": "Pca2_1", "lattice_lengths_A": [5.272, 5.064, 5.085], "face": "(110)", "cells_in_the_ending": 1, "outer_planes_before_relaxing": "ZrO₃, Zr at 0.4 Å, O at 0.9 Å, O at 1.3 Å", "on_the_relaxed_bare_face": "each element's outermost atom lies at a depth of 0.0 Å for O and 0.4 Å for Zr", "note": "The lattice lengths are the unstrained crystal's, and the bare levels the strained film's.", "hse06_gap_eV": 5.5, "r2scan_rvv10_gap_without_spin_orbit_coupling_eV": 4.39, "spin_orbit_coupling_included": true, "bare_ionisation_energy_eV": 6.98, "bare_electron_affinity_eV": 1.47}, "fit": "2 cells of ZrO₂(110) on 3 of InP(110), with [1-10] along [1-1-2], in 73.5 Å² and 186 atoms; the film is strained by +0.2% and −1.4% in the plane and +0.6% along its normal", "values": {"valence_offset_eV": -2.86, "conduction_offset_eV": 1.26, "work_of_separation_J_per_m2": 0.79, "shortest_distance_across_A": 2.1, "interface_dipole_eV": -1.5, "alignment": "straddling (type I), with the lower conduction edge in InP and the higher valence edge in InP"}, "standard_errors": {}, "definitions": {"valence_offset_eV": "The film's valence edge less the substrate's.", "conduction_offset_eV": "The film's conduction edge less the substrate's.", "work_of_separation_J_per_m2": "The energy to part the interface into two relaxed slabs, with the film still strained.", "shortest_distance_across_A": "The shortest distance between an atom of the substrate and one of the film.", "interface_dipole_eV": "How far joining raises the film's levels against the substrate's, from where a common vacuum level puts them."}, "search": ["the learned potential PET-MAD, with D3's dispersion, relaxed 64 placings of 2 pairs of endings, and has a work of separation of 0.86 J/m² for this one", "InP ends, before relaxing and in one cell of its face, in InP, InP at 2.1 Å", "ZrO₂ ends, before relaxing and in one cell of its face, in ZrO₃, Zr at 0.4 Å, O at 0.9 Å, O at 1.3 Å"], "other_endings": ["in the same DFT with ZrO₂ ending in O, Zr₂O at 0.6 Å, O₂ at 0.9 Å, ZrO₃ at 2.4 Å, which ranks 0.05 J/m² behind: valence offset −2.76 eV, conduction offset +1.36 eV, dipole −1.28 eV and work of separation 0.81 J/m², with a bare ionisation energy of 7.09 eV for ZrO₂ and O–In nearest across (its joined cell's furthest atom, of O, moved 1.43 Å; less sure, for a rearranged joined cell and the start of a reaction or of mixing)"], "bonding": "shortest distance across 2.10 Å (O–In, the film's atom first); contacts within 1.17 times their covalent radii and 0.7 Å of both atoms' shortest: O–In 4.1 per nm² at 2.10–2.32 Å, Zr–P 4.1 per nm² at 2.69–3.23 Å", "structure": {"cell_A": [[4.162, 5.886, 0.0], [-8.324, 5.886, 0.0], [0.0, 0.0, 53.76]], "symbols": "In P In P In P In P In P In P In P In P In P In P In P In P In P In P In P In P In P In P In P In P In P In P In P In P In P In P In P In P In P In P In P In P In P O O O Zr Zr O O Zr Zr O O O O O O Zr Zr O O Zr Zr O O O O O O Zr Zr O O Zr Zr O O O O O O Zr Zr O O Zr Zr O O O O O O Zr Zr O O Zr Zr O O O O O O Zr Zr O O Zr Zr O O O O O O Zr Zr O O Zr Zr O O O O O O Zr Zr O O Zr Zr O O O O O O Zr Zr O O Zr Zr O O O O O O Zr Zr O O Zr Zr O O O", "substrate_atoms": 66, "positions_from_the_learned_potential_A": [[-4.16, 5.47, 7.47], [-2.08, 10.12, 6.8], [-2.08, 8.82, 9.03], [-4.16, 7.35, 9.13], [-4.16, 5.87, 11.22], [-2.08, 10.27, 11.16], [-2.08, 8.83, 13.26], [-4.16, 7.36, 13.26], [-4.16, 5.89, 15.35], [-2.08, 10.3, 15.35], [-2.08, 8.83, 17.43], [-4.16, 7.36, 17.43], [-4.16, 5.89, 19.51], [-2.08, 10.3, 19.51], [-2.08, 8.83, 21.59], [-4.16, 7.36, 21.59], [-4.16, 5.9, 23.72], [-2.1, 10.31, 23.66], [-2.12, 8.77, 25.71], [-4.19, 7.3, 25.86], [-4.04, 5.48, 27.73], [-2.07, 10.15, 27.81], [-4.16, 11.35, 7.47], [2.08, 4.23, 6.8], [-6.24, 8.82, 9.03], [0.0, 1.47, 9.13], [-4.16, 11.75, 11.22], [2.08, 4.38, 11.16], [2.08, 2.94, 13.26], [0.0, 1.47, 13.26], [0.0, 0.0, 15.35], [2.08, 4.41, 15.35], [2.08, 2.94, 17.43], [0.0, 1.47, 17.43], [0.0, 0.0, 19.51], [2.08, 4.41, 19.51], [2.08, 2.94, 21.59], [0.0, 1.47, 21.59], [4.13, 5.87, 23.7], [2.08, 4.33, 23.71], [2.0, 2.84, 25.83], [-0.05, 1.33, 25.86], [-4.34, 11.34, 27.79], [1.87, 4.15, 27.96], [-0.0, 5.47, 7.47], [-2.08, 4.23, 6.8], [-2.08, 2.93, 9.03], [0.0, 7.35, 9.13], [0.0, 5.87, 11.22], [-2.08, 4.38, 11.16], [-2.08, 2.94, 13.26], [-0.0, 7.36, 13.26], [0.0, 5.89, 15.35], [-2.08, 4.41, 15.35], [-2.08, 2.94, 17.43], [-0.0, 7.36, 17.43], [0.0, 5.89, 19.51], [-2.08, 4.41, 19.51], [-2.08, 2.94, 21.59], [-0.0, 7.36, 21.59], [0.06, 5.88, 23.62], [-2.04, 4.47, 23.62], [-1.88, 3.08, 25.76], [0.12, 7.61, 25.45], [0.29, 6.1, 27.37], [-1.72, 4.6, 27.76], [0.34, 8.18, 46.96], [-0.3, 3.36, 46.91], [2.55, 6.74, 46.75], [-1.53, 7.58, 46.51], [-3.85, 4.47, 46.47], [-1.92, 5.53, 46.43], [0.93, 5.34, 45.55], [1.42, 7.38, 45.15], [-0.74, 4.29, 45.13], [-2.82, 3.6, 44.83], [-0.71, 7.47, 44.73], [-0.68, 2.17, 44.72], [-1.61, 5.34, 43.33], [1.67, 6.51, 43.28], [0.53, 3.95, 43.17], [-3.6, 4.68, 43.02], [-1.65, 7.51, 42.87], [0.09, 8.68, 42.41], [-1.14, 2.54, 41.96], [-0.6, 4.53, 41.44], [1.41, 7.38, 41.31], [-0.69, 6.63, 41.19], [-2.72, 4.74, 41.1], [1.47, 5.26, 41.07], [0.55, 8.38, 39.63], [-0.35, 3.68, 39.6], [-1.46, 1.13, 39.51], [-1.46, 7.73, 39.39], [-3.61, 4.69, 39.26], [-1.91, 5.86, 38.74], [1.02, 5.6, 38.29], [1.57, 7.59, 37.76], [-0.59, 4.55, 37.63], [-2.69, 3.81, 37.51], [-0.56, 7.8, 37.42], [-0.53, 2.43, 37.39], [-1.44, 5.56, 35.96], [1.81, 6.74, 35.93], [0.7, 4.19, 35.84], [-3.46, 4.91, 35.71], [-1.44, 7.75, 35.58], [-3.91, 3.04, 35.06], [-0.98, 2.76, 34.61], [-0.41, 4.74, 34.1], [1.55, 7.6, 33.96], [-0.57, 6.84, 33.88], [-2.52, 4.87, 33.68], [1.62, 5.49, 33.71], [0.57, 8.36, 32.1], [-0.07, 3.88, 32.26], [-1.26, 1.34, 32.28], [-1.42, 7.92, 32.11], [-3.41, 4.92, 31.87], [-1.56, 6.13, 31.26], [1.3, 5.71, 30.83], [-2.33, 1.89, 30.4], [-0.41, 4.59, 30.33], [-2.42, 3.94, 30.49], [0.7, 7.48, 28.87], [-0.37, 2.53, 30.09], [-3.82, 11.12, 46.96], [-4.46, 6.3, 46.91], [-1.61, 9.68, 46.75], [2.63, 4.64, 46.51], [0.32, 1.52, 46.47], [-6.08, 8.48, 46.43], [-3.23, 8.28, 45.55], [-2.74, 10.32, 45.15], [-4.9, 7.23, 45.13], [-6.98, 6.54, 44.83], [-4.87, 10.42, 44.73], [-4.84, 5.11, 44.72], [-5.77, 8.28, 43.33], [-2.49, 9.45, 43.28], [-3.63, 6.89, 43.17], [0.57, 1.73, 43.02], [2.52, 4.57, 42.87], [-4.08, 11.62, 42.41], [-5.31, 5.48, 41.96], [-4.76, 7.47, 41.44], [-2.75, 10.32, 41.31], [-4.85, 9.57, 41.19], [-6.88, 7.68, 41.1], [-2.69, 8.2, 41.07], [-3.61, 11.32, 39.63], [-4.51, 6.62, 39.6], [-5.62, 4.08, 39.51], [2.7, 4.79, 39.39], [0.55, 1.74, 39.26], [-6.08, 8.81, 38.74], [-3.14, 8.54, 38.29], [-2.6, 10.53, 37.76], [-4.75, 7.5, 37.63], [-6.85, 6.75, 37.51], [-4.72, 10.74, 37.42], [-4.69, 5.38, 37.39], [-5.61, 8.5, 35.96], [-2.35, 9.68, 35.93], [-3.46, 7.14, 35.84], [0.7, 1.96, 35.71], [2.72, 4.8, 35.58], [-8.07, 5.98, 35.06], [-5.09, 5.71, 34.56], [-4.61, 7.75, 34.15], [-2.58, 10.6, 34.0], [-4.68, 9.82, 33.87], [-6.68, 7.85, 33.75], [-2.53, 8.48, 33.73], [-7.57, 5.62, 32.29], [-4.12, 6.94, 32.26], [-5.4, 4.32, 32.12], [2.88, 5.06, 32.01], [0.72, 1.93, 31.88], [-5.8, 9.03, 31.48], [-2.77, 8.7, 30.67], [-6.54, 4.94, 30.42], [-4.59, 7.77, 30.48], [-6.52, 6.98, 30.34], [-4.36, 11.05, 30.04], [-4.36, 5.78, 29.94]], "relaxed_positions_A": [[-4.16, 5.47, 7.47], [-2.08, 10.12, 6.8], [-2.08, 8.82, 9.03], [-4.16, 7.35, 9.13], [-4.16, 5.87, 11.22], [-2.08, 10.27, 11.16], [-2.08, 8.83, 13.26], [-4.16, 7.36, 13.26], [-4.16, 5.89, 15.35], [-2.08, 10.3, 15.35], [-2.08, 8.83, 17.43], [-4.16, 7.36, 17.43], [-4.16, 5.89, 19.51], [-2.08, 10.3, 19.51], [-2.08, 8.83, 21.59], [-4.16, 7.36, 21.59], [-4.17, 5.89, 23.71], [-2.11, 10.31, 23.67], [-2.13, 8.75, 25.69], [-4.2, 7.29, 25.89], [-4.05, 5.44, 27.73], [-2.09, 10.1, 27.84], [-4.16, 11.35, 7.47], [2.08, 4.23, 6.8], [-6.24, 8.82, 9.03], [0.0, 1.47, 9.13], [-4.16, 11.75, 11.22], [2.08, 4.38, 11.16], [2.08, 2.94, 13.26], [0.0, 1.47, 13.26], [0.0, 0.0, 15.35], [2.08, 4.41, 15.35], [2.08, 2.94, 17.43], [0.0, 1.47, 17.43], [0.0, 0.0, 19.51], [2.08, 4.41, 19.51], [2.08, 2.94, 21.59], [0.0, 1.47, 21.59], [4.12, 5.87, 23.69], [2.08, 4.33, 23.73], [2.0, 2.85, 25.85], [-0.05, 1.33, 25.88], [-4.35, 11.33, 27.79], [1.84, 4.16, 28.0], [-0.0, 5.47, 7.47], [-2.08, 4.23, 6.8], [-2.08, 2.93, 9.03], [0.0, 7.35, 9.13], [0.0, 5.87, 11.22], [-2.08, 4.38, 11.16], [-2.08, 2.94, 13.26], [0.0, 7.36, 13.26], [0.0, 5.89, 15.35], [-2.08, 4.41, 15.35], [-2.08, 2.94, 17.43], [0.0, 7.36, 17.43], [0.0, 5.89, 19.51], [-2.08, 4.41, 19.51], [-2.08, 2.94, 21.59], [0.0, 7.36, 21.59], [0.07, 5.88, 23.6], [-2.03, 4.48, 23.63], [-1.86, 3.1, 25.76], [0.14, 7.65, 25.43], [0.29, 6.12, 27.34], [-1.7, 4.62, 27.78], [0.33, 8.15, 46.97], [-0.31, 3.33, 46.92], [2.54, 6.71, 46.77], [-1.55, 7.55, 46.52], [-3.86, 4.44, 46.48], [-1.93, 5.51, 46.44], [0.92, 5.31, 45.56], [1.41, 7.35, 45.17], [-0.75, 4.26, 45.15], [-2.83, 3.57, 44.84], [-0.72, 7.45, 44.74], [-0.69, 2.14, 44.73], [-1.62, 5.31, 43.34], [1.66, 6.48, 43.29], [0.52, 3.92, 43.18], [-3.61, 4.65, 43.04], [-1.66, 7.48, 42.89], [0.07, 8.65, 42.43], [-1.16, 2.51, 41.98], [-0.61, 4.5, 41.45], [1.4, 7.35, 41.33], [-0.7, 6.6, 41.2], [-2.73, 4.71, 41.11], [1.46, 5.23, 41.08], [0.54, 8.35, 39.65], [-0.36, 3.65, 39.62], [-1.47, 1.11, 39.53], [-1.48, 7.71, 39.4], [-3.62, 4.66, 39.27], [-1.92, 5.84, 38.75], [1.01, 5.57, 38.3], [1.55, 7.56, 37.78], [-0.6, 4.53, 37.65], [-2.7, 3.78, 37.53], [-0.57, 7.77, 37.44], [-0.54, 2.41, 37.4], [-1.46, 5.53, 35.97], [1.8, 6.71, 35.94], [0.69, 4.17, 35.85], [-3.47, 4.88, 35.73], [-1.46, 7.72, 35.6], [-3.92, 3.01, 35.07], [-0.99, 2.74, 34.64], [-0.43, 4.7, 34.09], [1.54, 7.57, 33.95], [-0.58, 6.81, 33.9], [-2.54, 4.85, 33.69], [1.62, 5.46, 33.73], [0.55, 8.32, 32.12], [-0.07, 3.86, 32.27], [-1.27, 1.31, 32.3], [-1.44, 7.89, 32.12], [-3.42, 4.9, 31.86], [-1.56, 6.1, 31.27], [1.29, 5.68, 30.86], [-2.35, 1.86, 30.41], [-0.41, 4.57, 30.29], [-2.41, 3.91, 30.51], [0.69, 7.47, 28.89], [-0.37, 2.5, 30.1], [-3.83, 11.09, 46.97], [-4.47, 6.27, 46.92], [-1.62, 9.65, 46.77], [2.62, 4.61, 46.52], [0.3, 1.5, 46.48], [-6.09, 8.45, 46.44], [-3.24, 8.26, 45.56], [-2.75, 10.29, 45.17], [-4.91, 7.21, 45.15], [-6.99, 6.52, 44.84], [-4.88, 10.39, 44.74], [-4.85, 5.09, 44.73], [-5.78, 8.25, 43.34], [-2.51, 9.43, 43.29], [-3.64, 6.86, 43.18], [0.55, 1.71, 43.04], [2.5, 4.54, 42.89], [-4.09, 11.6, 42.43], [-5.32, 5.46, 41.98], [-4.77, 7.45, 41.45], [-2.77, 10.3, 41.33], [-4.87, 9.55, 41.2], [-6.9, 7.65, 41.11], [-2.7, 8.18, 41.08], [-3.62, 11.3, 39.65], [-4.52, 6.59, 39.62], [-5.64, 4.05, 39.53], [2.69, 4.76, 39.4], [0.54, 1.72, 39.27], [-6.09, 8.78, 38.75], [-3.15, 8.52, 38.3], [-2.61, 10.51, 37.78], [-4.76, 7.47, 37.65], [-6.86, 6.72, 37.53], [-4.73, 10.72, 37.44], [-4.7, 5.35, 37.4], [-5.62, 8.47, 35.97], [-2.36, 9.65, 35.94], [-3.47, 7.11, 35.85], [0.69, 1.94, 35.73], [2.71, 4.78, 35.6], [-8.08, 5.96, 35.07], [-5.1, 5.69, 34.59], [-4.63, 7.72, 34.14], [-2.59, 10.57, 33.99], [-4.69, 9.79, 33.89], [-6.7, 7.83, 33.77], [-2.53, 8.45, 33.75], [-7.58, 5.61, 32.32], [-4.11, 6.92, 32.27], [-5.41, 4.29, 32.14], [2.87, 5.03, 32.01], [0.71, 1.91, 31.88], [-5.79, 8.98, 31.52], [-2.78, 8.67, 30.69], [-6.56, 4.91, 30.43], [-4.59, 7.74, 30.48], [-6.52, 6.95, 30.35], [-4.37, 11.02, 30.09], [-4.36, 5.76, 29.97]], "largest_force_eV_per_A": 0.061}, "notes_on_the_results": {"warnings": ["The joined cell has rearranged, moving an atom of O in ZrO₂ by 1.7 Å, and another search could end elsewhere.", "The crystals have begun to react or mix, and the values include that. These atoms have lost at least half of their shortest bonds to their own crystal, and are bonded to the other: 1 O of ZrO₂ (from Zr to In)."]}, "run_times": ["structure search with the learned potential PET-MAD and D3 (186 atoms): 523 s on 16 vCPUs (AMD EPYC).", "r²SCAN+rVV10 potentials and edges of a bulk crystal in our DFT code, 2 runs (2 to 12 atoms): 8 to 13 s each on 16 vCPUs (Intel Xeon).", "HSE06 band edges of a bulk crystal in our DFT code, 2 runs (2 to 12 atoms): 8 to 19 s each on 16 vCPUs (AMD EPYC, Intel Xeon).", "r²SCAN+rVV10 relaxation of a slab in our DFT code, 5 runs (66 to 186 atoms): 39 to 543 s each on 16 vCPUs (AMD EPYC, Intel Xeon).", "r²SCAN+rVV10 single point of a slab in our DFT code, 5 runs (66 to 186 atoms): 24 to 491 s each on 16 vCPUs (AMD EPYC, Intel Xeon)."]}